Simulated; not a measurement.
{"property": "ideal tensile strength", "host": "Cu", "host_structure": "fcc", "load": "tension along [1 1 0]", "guest": "Si on 1 of 16 Cu sites", "cell": "Cu15Si", "series": ["The ideal strength of fcc Cu in tension along [1 1 0], with a guest on 1 of 16 Cu sites", "The ideal strength of fcc Cu in tension along [1 1 0], by its share of Si on Cu sites"], "definition": "The crystal is stretched along [1 1 0], which is z, with its atoms and the other five stresses relaxed. The x axis is along [0 0 1]. The guests form an ordered, neutral superlattice, whether or not so much would dissolve. Its planes of guests can set the peak, so a random solution's strength may be quite different. The ideal strength is the first peak of the true stress against the engineering strain, along a path that keeps the cell's periodicity and the symmetry that the load leaves. It is an upper bound for a crystal with no defects, and real ones usually fail far below it.", "method": "r²SCAN, PBEsol and RPBE each relaxed the crystal and followed its own path, in VASP 6.6.1 (a patched build), in a cell of 16 atoms with 729 k-points and Methfessel–Paxton smearing of 0.5 eV. All values are from plane waves to 600 eV and the PAW datasets Cu_GW and Si. Stresses were corrected for the basis's Pulay stress. An optimiser of ours relaxed whatever the load's symmetry leaves free, until what was left should change the stress by about 1% or 0.02 GPa, though a point, even the peak, can be some 6% high where the crystal is about to give way. The highest point was then nudged, within that symmetry, and relaxed again more tightly. A fall of under 2% or 0.12 GPa isn't counted as a peak. The peak is the highest calculated point, so its strain can be off by half a step, and its stress can be about 2% low. The runs had no spin. With no load, the cell was also relaxed from a shake, which found nothing over 0.015 eV lower. The pure host's path, on its own usual k-mesh, was tested near its highest stress, and further back if it was unstable there. The test took the phonons by finite displacements (Phonopy), at the 32 wavevectors of a supercell of 32 atoms with 288 k-points, and long waves in every direction from the elastic constants under that stress. It misses instabilities at other wavevectors, and any that has healed by that strain. Wavevectors are in the conventional cell's reciprocal vectors. There is no spin–orbit coupling, zero-point motion or temperature.", "known_errors": "Values of this sort haven't been checked against measurements. In a sample of cases, a finer k-mesh with less smearing moved most peaks by under 1%, but several metals' by up to 7%. Where a curve pauses, the mesh can also decide whether that pause counts as the first peak, and so change the value severalfold. Single points in a second code, our DFT code, on the same structures gave most peak stresses within 2%, and all over 1 GPa within 6%. A metal's first slope is less certain than its peak. In tests of a metal with a guest, the finer mesh moved changes from the pure host of under 20% by up to 2 percentage points, so a smaller change means little.", "peak_stress_GPa": {"r2SCAN": 5.05, "PBEsol": 5.24, "RPBE": 4.19}, "strain_at_the_peak_percent": {"r2SCAN": 6.9, "PBEsol": 7.0, "RPBE": 7.5}, "how_the_path_ends": {"r2SCAN, PBEsol and RPBE": "The stress passes through a smooth peak."}, "earlier_instability": "Whether a distortion that the path forbids sets in earlier wasn't tested. In r²SCAN, in the pure host, no tested phonon or long wave is clearly unstable at a strain of 6.2%, where the stress is 98% of its highest.", "pure_host_peak_stress_on_the_same_k_points_GPa": {"r2SCAN": 5.43, "PBEsol": 5.67, "RPBE": 4.43}, "agreement_on_the_change": "The methods agree on the sign. They span 2.2 percentage points, or 33% of their mean size.", "unstrained_crystal": {"space_group": "Im-3m (229)", "conventional_cell_to_which_the_indices_refer_as_a_mean_over_the_supercell": {"r2SCAN": {"a_ang": 3.577}, "PBEsol": {"a_ang": 3.568}, "RPBE": {"a_ang": 3.673}}, "volume_that_the_guest_adds_good_to_about_1_r2SCAN_ang3": 0.6, "structure_r2SCAN": {"cell_ang": [[3.577, 0.0, 5.059], [3.577, -5.059, 0.0], [3.577, 5.059, 0.0]], "atoms_ang": ["Cu 1.783 1.261 1.261", "Cu 3.577 2.530 2.530", "Cu 5.371 3.798 3.798", "Cu 1.783 -1.261 1.261", "Cu 3.577 0.000 2.537", "Cu 5.360 1.261 3.798", "Cu 3.577 2.537 0.000", "Cu 3.577 -2.530 2.530", "Cu 5.360 -1.261 3.798", "Cu 3.577 0.000 0.000", "Cu 5.371 1.261 1.261", "Cu 5.371 -3.798 3.798", "Cu 3.577 -2.537 0.000", "Cu 5.371 -1.261 1.261", "Cu 7.155 0.000 2.522", "Si 0.000 0.000 0.000"]}}, "path_r2SCAN": {"columns": ["strain_percent", "stress_GPa", "energy_meV_per_atom", "volume_change_percent", "strain_along_x_percent", "strain_along_y_percent", "the_Cu–Si_bond_that_stretches_most_ang"], "rows": ["0.0 | 0.01 | 0.0 | 0.0 | 0.0 | 0.0 | 2.522", "1.0 | 1.41 | 0.5 | 0.3 | -0.9 | 0.1 | 2.549", "2.5 | 3.07 | 3.0 | 0.7 | -2.2 | 0.4 | 2.59", "5.0 | 4.71 | 9.9 | 1.2 | -4.6 | 1.0 | 2.659", "6.2 | 5.03 | 14.1 | 1.3 | -5.9 | 1.3 | 2.693", "6.9 | 5.05 | 16.2 | 1.4 | -6.6 | 1.5 | 2.714", "7.5 | 5.03 | 18.4 | 1.4 | -7.3 | 1.8 | 2.728", "10.0 | 4.14 | 26.1 | 1.3 | -10.7 | 3.1 | 2.799"]}, "path_PBEsol_strain_percent_and_stress_GPa": "0.0 -0.06; 1.0 1.43; 2.5 3.15; 5.0 4.84; 6.2 5.18; 7.0 5.24; 7.5 5.21; 8.1 5.08; 8.8 4.92; 10.0 4.42", "path_RPBE_strain_percent_and_stress_GPa": "0.0 0.0; 1.0 1.1; 2.5 2.48; 5.0 3.84; 6.2 4.12; 7.5 4.19; 8.1 4.15; 8.8 4.0; 10.0 3.61", "at_the_highest_stress_r2SCAN": {"space_group": "Fmmm (69)", "stresses_xx_yy_zz_yz_xz_xy_GPa_tension_positive": [0.0, -0.01, 5.05, 0.0, 0.0, 0.0], "bonds_in_the_cell_with_their_lengths_unstrained_and_here_ang": ["2 Cu–Si: 2.52 to 2.71", "4 Cu–Cu: 2.54 to 2.72", "4 Cu–Cu: 2.52 to 2.69", "4 Cu–Cu: 2.53 to 2.70", "2 Cu–Cu: 2.54 to 2.69", "2 Cu–Si: 2.52 to 2.56", "4 Cu–Cu: 2.53 to 2.57", "7 more sets", "8 Cu–Si: 2.52 to 2.49", "8 Cu–Cu: 2.52 to 2.49", "8 Cu–Cu: 2.54 to 2.50"], "structure": {"cell_ang": [[3.342, 0.0, 5.407], [3.342, -5.137, 0.0], [3.342, 5.137, 0.0]], "atoms_ang": ["Cu 1.664 1.277 1.343", "Cu 3.342 2.568 2.704", "Cu 5.021 3.860 4.065", "Cu 1.664 -1.277 1.343", "Cu 3.342 0.000 2.694", "Cu 5.006 1.277 4.065", "Cu 3.342 2.578 0.000", "Cu 3.342 -2.568 2.704", "Cu 5.006 -1.277 4.065", "Cu 3.342 0.000 0.000", "Cu 5.021 1.277 1.343", "Cu 5.021 -3.860 4.065", "Cu 3.342 -2.578 0.000", "Cu 5.021 -1.277 1.343", "Cu 6.684 0.000 2.714", "Si 0.000 0.000 0.000"]}}, "run_times": ["r²SCAN relaxation of the crystal, in VASP, 2 runs (1 atoms): 19 to 227 s each on 16 vCPUs (AMD EPYC).", "r²SCAN relaxations of the crystal with its guest, in VASP (16 atoms): 1,260 s on 32 vCPUs (AMD EPYC).", "r²SCAN relaxations along the path, in VASP, 4 runs (16 atoms): 695 to 1,741 s each on 32 vCPUs (AMD EPYC, Intel Xeon).", "r²SCAN relaxations along the path, in VASP, 3 runs (1 atoms): 494 to 1,448 s each on 16 vCPUs (AMD EPYC).", "r²SCAN phonons and stiffness of the unstrained crystal, in VASP (32 atoms): 7,975 s on 32 vCPUs (AMD EPYC).", "r²SCAN phonons and stiffness of the strained crystal, in VASP (32 atoms): 3,327 s on 32 vCPUs (AMD EPYC).", "PBEsol relaxation of the crystal, in VASP (16 atoms): 226 s on 32 vCPUs (AMD EPYC).", "PBEsol relaxations along the path, in VASP, 4 runs (16 atoms): 788 to 2,029 s each on 32 vCPUs (AMD EPYC, Intel Xeon).", "RPBE relaxation of the crystal, in VASP (16 atoms): 184 s on 32 vCPUs (AMD EPYC).", "RPBE relaxations along the path, in VASP, 4 runs (16 atoms): 675 to 2,050 s each on 32 vCPUs (AMD EPYC, Intel Xeon).", "PBEsol relaxation of the crystal, in VASP (1 atoms): 31 s on 16 vCPUs (AMD EPYC).", "PBEsol relaxations along the path, in VASP (1 atoms): 369 s on 16 vCPUs (AMD EPYC).", "RPBE relaxation of the crystal, in VASP (1 atoms): 19 s on 16 vCPUs (AMD EPYC).", "RPBE relaxations along the path, in VASP (1 atoms): 271 s on 16 vCPUs (AMD EPYC)."]}